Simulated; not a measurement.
{"property": "migration barrier, by several methods", "host": "YF3", "host_structure": "orthorhombic", "defect": "vacancy of F", "charge": 1, "unpaired_electrons": 0, "definition": "One hop of an atom of F into the fully charged vacancy, over the shortest distance between two sites of that element (in r²SCAN's perfect crystal, 2.51 Å), counted from the lower of its two ends. It had one elastic band, and no other path or form was sought, so it needn't be the barrier to long-range diffusion. That charge needn't be the stable one. That element also has another sort of site, where the vacancy's energy isn't compared here.", "in_every_method": "The structures are r²SCAN's, in fixed supercells on the host's r²SCAN lattice, and the other methods' values are at those. A method shares the doubts of those that it builds on. There is no zero-point, thermal or spin–orbit term, and the two functionals have no added dispersion term. The supercells have no spin polarisation. A charged cell has a uniform background, and no correction, which would nearly cancel in a barrier.", "check_against_measurements": "The measured barriers were in cubic halides, LiH, MgO and SrTiO₃, and all but one were under 1 eV, so they say little of other oxides, nitrides or higher charges, whose errors may be several times as large.", "methods": [{"method": "r²SCAN", "program": "dft", "how": "Plane-wave PAW DFT at 520 eV, in 256 sites. The structures were relaxed with Γ alone, and the value is from single points with one mean-value k-point.", "known_error": "It missed 18 measured barriers of vacancies in simple salts and oxides by 0.10 eV on average (at worst 0.34 too low).", "barrier_eV": 0.14, "energies_of_the_band's_images_as_relaxed_eV": [0.0, 0.03, 0.11, 0.14, 0.11, 0.03, 0.0]}, {"method": "HSE06", "program": "dft", "how": "r²SCAN's value, plus the change from r²SCAN to HSE06 in self-consistent single points, in 64 sites at 520 eV with 2×2×2 k-points.", "known_error": "It missed 18 measured barriers of vacancies in simple salts and oxides by 0.12 eV on average (at worst 0.38 too low).", "barrier_eV": 0.08}, {"method": "RPA+ on r²SCAN's orbitals", "program": "dft", "how": "r²SCAN's value, plus the change from r²SCAN to exact exchange with random-phase correlation and a local short-range correction, evaluated once on r²SCAN's orbitals. That is for the whole cell of 64 sites at 500 eV, without the cores' correlation, at the one k-point (½, ½, 0).", "known_error": "It missed 18 measured barriers of vacancies in simple salts and oxides by 0.09 eV on average (at worst 0.33 too low). Another k-point moved its change by up to 0.24 eV in a test with a small gap, and by 0.03 or less in four others.", "barrier_eV": 0.13, "each_run_with_its_scf": ["7.7 minutes on 32 vCPUs, with 13 GiB", "6.8 minutes on 32 vCPUs, with 13 GiB"]}, {"method": "RPA+ on HSE06's orbitals", "program": "dft", "how": "HSE06's value, plus the change from HSE06 to exact exchange with random-phase correlation and a local short-range correction, evaluated once on HSE06's orbitals. That is for the whole cell of 64 sites at 500 eV, without the cores' correlation, at the one k-point (½, ½, 0).", "known_error": "It missed 18 measured barriers of vacancies in simple salts and oxides by 0.09 eV on average (at worst 0.34 too low). Other k-points moved its change by up to 0.05 eV in five hops in Si and Ge.", "barrier_eV": 0.12, "each_run_with_its_scf": ["9.7 minutes on 32 vCPUs, with 19 GiB", "8.9 minutes on 32 vCPUs, with 19 GiB"]}, {"method": "CCSD(T) embedded in RPA+", "program": "dft", "how": "The value in RPA+ on HSE06's orbitals, plus the change when coupled cluster with singles, doubles and perturbative triples replaces it for 64 electrons on and around 5 F and 3 Y, in the same cell and at the same k-point. It keeps about 8 to 11 virtual natural orbitals for each occupied one, with an MP2 correction for more. The rest of the crystal stays in RPA+.", "known_error": "It missed 18 measured barriers of vacancies in simple salts and oxides by 0.09 eV on average (at worst 0.34 too low). A larger region or more virtual orbitals moved it by up to 0.03 eV in five simple closed-shell hops.", "barrier_eV": 0.12, "each_run_with_its_scf_and_rpa": ["34.0 minutes on 32 vCPUs, with 38 GiB", "31.9 minutes on 32 vCPUs, with 38 GiB"]}], "warnings_in_those_runs": {"correlation_precision": "With these settings, the correlated method runs partly below double precision."}, "structures": {"about": "r²SCAN's places in the smaller cell, in Å, of the atoms near the change, at the minimum and then at the saddle, where like atoms are paired by nearness. A star marks CCSD(T)'s region.", "unit_cell_ang": [[0.0, 0.0, 4.377], [6.374, 0.0, 0.0], [0.0, 6.862, 0.0]], "supercell_ang": [[6.374, 6.862, 0.0], [-6.374, 6.862, 0.0], [-6.374, 0.0, 8.754]], "atoms": ["F* 0.00 0.00 0.00 → -0.77 -0.34 0.42", "Y* -1.62 1.53 0.12 → -1.70 1.55 0.16", "Y* 0.17 -2.14 0.67 → 0.16 -2.23 0.69", "Y* 1.58 1.36 -1.50 → 1.62 1.43 -1.57", "F* -0.92 -2.10 -1.35 → -0.91 -2.16 -1.40", "F* -0.64 1.35 2.20 → -0.63 1.47 2.25", "F* 1.41 -0.79 2.05 → 1.39 -0.77 1.99", "F* -0.62 1.41 -2.13 → -0.61 1.32 -2.05", "F 0.32 2.66 -0.10 → 0.31 2.57 -0.08", "F 1.32 -0.78 -2.21 → 1.27 -0.75 -2.10", "F -2.84 0.03 -1.06 → -2.93 0.08 -1.14", "F 2.52 1.34 0.78 → 2.49 1.33 0.74", "F -0.93 -1.92 2.82 → -0.92 -2.01 2.90", "F 2.32 -2.08 0.02 → 2.32 -2.10 0.04", "F -1.84 -3.20 0.91 → -1.85 -3.26 0.92", "F -2.83 0.05 2.95 → -2.81 0.06 2.94"]}, "run_times": ["r²SCAN relaxation of the crystal, in the DFT code (16 atoms): 24 s on 16 vCPUs (AMD EPYC).", "r²SCAN relaxation, in the DFT code, 4 runs (63 to 255 atoms): 11 to 56 s each on 16 vCPUs (AMD EPYC).", "r²SCAN elastic band, in the DFT code, 2 runs (63 to 255 atoms): 22 to 118 s each on 32 vCPUs (AMD EPYC).", "r²SCAN single point, in the DFT code, 4 runs (63 to 255 atoms): 11 to 57 s each on 16 vCPUs (AMD EPYC).", "HSE06 single point, in the DFT code, 2 runs (63 atoms): 54 to 60 s each on 16 vCPUs (AMD EPYC).", "RPA+ single point on r²SCAN's orbitals, in the DFT code, 2 runs (63 atoms): 410 to 461 s each on 32 vCPUs (AMD EPYC).", "RPA+ single point on HSE06's orbitals, in the DFT code, 2 runs (63 atoms): 538 to 581 s each on 32 vCPUs (AMD EPYC).", "CCSD(T) within RPA+ single point on HSE06's orbitals, in the DFT code, 2 runs (63 atoms): 1,916 to 2,044 s each on 32 vCPUs (AMD EPYC)."]}